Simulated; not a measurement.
{"material": "Pm-3m RuAl(100) on Fm-3m Li₂S(111)", "family": "metals on semiconductors and insulators", "design": {"substrate": "Li2S", "film": "RuAl", "fit": 1}, "method": "One abrupt interface between two stoichiometric slabs in vacuum, at 0 K, with the film strained to the substrate. Indices are on the axes of each space group's standard setting. Each crystal was relaxed beforehand in r²SCAN+rVV10 in VASP. The learned potential PET-MAD ranked its faces and endings, and with D3 chose the arrangement, and but for magnetic metals and some other magnets set the film's thinning and inner displacements and each slab's far face, which DFT holds as they are. r²SCAN+rVV10 in our DFT code (PAW, 480 eV, dipole correction) relaxed up to 6 Å on each side of the interface, and the same atoms of each slab alone, for up to three pairs of endings. The values are those of the pair with the highest work of separation less the cost of its two cuts, which is the potential's less what the bare slabs gain in DFT. Band edges are those of the unstrained bulk crystals in HSE06, plus any spin–orbit shift from r²SCAN in VASP, lined up by the atoms' potentials in each slab's middle, and followed to the interface along any field there.", "check_against_measurements": {"summary": "The barriers were compared with published measurements on 249 pairs, whatever face was measured and with a pair's two barriers related by its measured gap, and were 0.45 eV off for electrons and 0.53 for holes (root mean square), with the largest misses on wide gaps. Their differences between two substrates under one metal beat predicting none, though for electrons only narrowly without the gaps of over 5 eV, but those between two metals on one substrate didn't: they were 0.44 eV off against 0.38, though 70% of those measured at 0.2 eV or more had the right sign. The works were compared with those of 62 pairs, mostly from liquid drops on ceramics or glass and then raised by 28% (the median by which the solid metals' calculated surface energies exceed their liquids' measured surface tensions), and were 0.76 J/m² too high on average, most of all on nitrides, SiC and diamond, and their differences were worse than predicting none (1.04 against 0.54 J/m²). The dipole is unchecked. Where two metals' barriers were calculated to differ by 0.65 eV or more, the measured difference was typically a third of that, so a ranking of metals is the calculation's, and may not hold in real contacts. The 25 electron barriers that were calculated at 0.6 eV or less, with 1.5 eV or more for holes, were 0.5 eV too low on average. About a fifth of the library was added after this comparison: most of its magnets, ordered alloys and semimetals, every crystal of over 24 atoms, and those with Pr, Nd or a noble gas. Eleven electron barriers with those metals, seven of them Cr's, were then 0.77 eV off, or 0.43 without Cr on BN, which was 2.2 eV too low. Three more were stopped unfinished.", "properties": {"electron barrier": {"bar": "missed, with an error in a change of substrate of 0.63 eV, against a bar of 0.40 and 1.31 for predicting no change", "least_change_taken_as_resolved": "0.65 eV"}, "hole barrier": {"bar": "missed, with an error in a change of substrate of 0.80 eV, against a bar of 0.40 and 1.71 for predicting no change", "least_change_taken_as_resolved": "0.8 eV"}}, "failed": {"a barrier's change between two metals on one substrate": "an error of 0.44 eV, against a bar of 0.40 and 0.38 for predicting no change", "work of separation": "an error in a change of 1.04 J/m², against a bar of 0.45 and 0.54 for predicting no change"}}, "known_limit": "Against measurements of liquid metals on crystals with a gap, this method's works of separation did worse than predicting no change. They are those of ideal, clean faces, and can be many times the measured ones, above all on diamond, SiC and nitrides. Our DFT code often warns that a k-mesh, which is shifted off Γ, lacks the crystal's symmetry. For 107 bulk crystals with that warning, the HSE06 gaps were within 0.1 eV of VASP's. Its effect on the slabs is untested.", "warnings": ["Nothing tests how far the two crystals would react in time, or whether this interface could be grown. Other faces, endings or oxygen contents can give very different values."], "substrate": {"formula": "Li2S", "space_group": "Fm-3m", "lattice_lengths_A": [5.66, 5.66, 5.66], "face": "(111)", "cells_in_the_ending": 1, "outer_planes_before_relaxing": "Li, S at 0.8 Å, Li at 1.6 Å", "on_the_relaxed_bare_face": "each element's outermost atom lies at a depth of 0.0 Å for Li and 0.7 Å for S", "hse06_gap_eV": 4.32, "r2scan_rvv10_gap_without_spin_orbit_coupling_eV": 3.8, "spin_orbit_coupling_included": false, "bare_ionisation_energy_eV": 5.18, "bare_electron_affinity_eV": 0.86}, "film": {"formula": "RuAl", "space_group": "Pm-3m", "lattice_lengths_A": [2.979, 2.979, 2.979], "face": "(100)", "cells_in_the_ending": 1, "outer_planes_before_relaxing": "Ru, Al at 1.5 Å, Ru at 3.0 Å", "on_the_relaxed_bare_face": "each element's outermost atom lies at a depth of 0.0 Å for Ru and 1.5 Å for Al", "note": "The lattice lengths are the unstrained crystal's, and the bare levels the strained film's.", "bare_work_function_eV": 4.53}, "fit": "5 cells of RuAl(100) on 3 of Li₂S(111), with [011] along [10-1], in 41.6 Å² and 94 atoms; the film is strained by −1.3% and −5.0% in the plane and +3.6% along its normal", "values": {"electron_barrier_eV": 1.29, "hole_barrier_eV": 3.03, "work_of_separation_J_per_m2": 1.31, "shortest_distance_across_A": 2.39, "interface_dipole_eV": 2.38}, "standard_errors": {}, "definitions": {"electron_barrier_eV": "The substrate's conduction edge less the Fermi level.", "hole_barrier_eV": "The Fermi level less the substrate's valence edge.", "work_of_separation_J_per_m2": "The energy to part the interface into two relaxed slabs, with the film still strained.", "shortest_distance_across_A": "The shortest distance between an atom of the substrate and one of the film.", "interface_dipole_eV": "How far joining raises the film's levels against the substrate's, from where a common vacuum level puts them."}, "search": ["the learned potential PET-MAD, with D3's dispersion, relaxed 32 placings of 2 pairs of endings, and has a work of separation of 1.73 J/m² for this one", "Li₂S ends, before relaxing and in one cell of its face, in Li, S at 0.8 Å, Li at 1.6 Å", "RuAl ends, before relaxing and in one cell of its face, in Ru, Al at 1.5 Å, Ru at 3.0 Å"], "other_endings": ["in the same DFT with RuAl ending in Al, Ru at 1.5 Å, Al at 3.0 Å, which ranks 0.85 J/m² behind: electron barrier 1.05 eV, hole barrier 3.28 eV, dipole +1.20 eV and work of separation 0.49 J/m², with a bare work function of 3.10 eV for RuAl and Al–Li nearest across (its joined cell's furthest atom, of Al, moved 0.33 Å)"], "bonding": "shortest distance across 2.39 Å (Ru–Li, the film's atom first); contacts within 1.17 times their covalent radii and 0.7 Å of both atoms' shortest: Ru–Li 21.6 per nm² at 2.39–2.99 Å, Ru–S 12.0 per nm² at 2.51–2.76 Å", "structure": {"cell_A": [[4.002, 0.0, 0.0], [-2.001, 10.398, 0.0], [0.0, 0.0, 43.2]], "symbols": "Li S Li Li S Li Li S Li Li S Li Li S Li Li S Li Li S Li Li S Li Li S Li Li S Li Li S Li Li S Li Li S Li Li S Li Li S Li Li S Li Li S Li Li S Li Al Ru Al Ru Al Ru Al Ru Al Ru Al Ru Al Ru Al Ru Al Ru Al Ru Al Ru Al Ru Al Ru Al Ru Al Ru Al Ru Al Ru Al Ru Al Ru Al Ru", "substrate_atoms": 54, "positions_from_the_learned_potential_A": [[0.0, 0.0, 6.7], [2.0, 1.16, 7.36], [0.0, 2.31, 8.2], [2.0, 1.15, 9.82], [0.0, 2.31, 10.64], [4.0, -0.0, 11.44], [0.0, 2.31, 13.08], [4.0, -0.0, 13.89], [2.0, 1.16, 14.71], [4.0, -0.0, 16.34], [2.0, 1.16, 17.16], [0.0, 2.31, 17.98], [2.0, 1.16, 19.61], [0.03, 2.29, 20.39], [3.97, 0.01, 21.23], [0.12, 2.27, 22.77], [3.98, 0.06, 23.81], [2.21, 1.34, 24.3], [2.0, 3.47, 6.7], [0.0, 4.62, 7.36], [2.0, 5.78, 8.2], [0.0, 4.62, 9.82], [2.0, 5.78, 10.64], [2.0, 3.47, 11.44], [2.0, 5.78, 13.08], [2.0, 3.47, 13.89], [-0.0, 4.62, 14.71], [2.0, 3.47, 16.34], [0.0, 4.62, 17.16], [2.0, 5.78, 17.98], [0.0, 4.62, 19.61], [1.98, 5.8, 20.45], [2.04, 3.47, 21.12], [1.99, 5.72, 22.9], [2.16, 3.45, 23.48], [0.16, 4.37, 24.15], [0.0, 6.93, 6.7], [2.0, 8.09, 7.36], [0.0, 9.24, 8.2], [2.0, 8.09, 9.82], [0.0, 9.24, 10.64], [-0.0, 6.93, 11.44], [0.0, 9.24, 13.08], [-0.0, 6.93, 13.89], [2.0, 8.09, 14.71], [-0.0, 6.93, 16.34], [2.0, 8.09, 17.16], [0.0, 9.24, 17.98], [2.0, 8.09, 19.61], [-0.02, 9.24, 20.52], [-0.03, 6.93, 21.25], [-0.11, 9.31, 22.99], [-0.14, 6.85, 23.78], [1.75, 8.11, 24.05], [-1.32, 9.76, 36.5], [0.68, 9.76, 35.14], [-1.32, 9.76, 33.59], [0.68, 9.76, 32.08], [-1.32, 9.77, 30.56], [0.69, 9.79, 29.04], [-1.28, 9.74, 27.51], [0.78, 9.72, 25.97], [0.68, 3.53, 36.5], [2.68, 3.52, 35.14], [0.68, 3.52, 33.59], [2.68, 3.52, 32.08], [0.66, 3.52, 30.55], [2.65, 3.51, 29.0], [0.6, 3.54, 27.39], [2.53, 3.52, 25.92], [2.68, 1.45, 36.5], [0.68, 1.44, 35.14], [2.68, 1.45, 33.59], [0.68, 1.45, 32.08], [2.66, 1.46, 30.56], [0.64, 1.46, 29.01], [2.58, 1.45, 27.45], [0.51, 1.33, 25.97], [0.68, 7.68, 36.5], [-1.32, 7.68, 35.14], [0.68, 7.68, 33.59], [-1.32, 7.68, 32.08], [0.7, 7.68, 30.57], [-1.28, 7.68, 29.06], [0.78, 7.73, 27.59], [-1.13, 7.59, 26.08], [2.68, 5.6, 36.5], [0.68, 5.6, 35.14], [2.68, 5.6, 33.59], [0.68, 5.6, 32.08], [2.69, 5.59, 30.56], [0.69, 5.59, 29.03], [2.71, 5.55, 27.51], [0.73, 5.83, 26.0]], "relaxed_positions_A": [[0.0, 0.0, 6.7], [2.0, 1.16, 7.36], [0.0, 2.31, 8.2], [2.0, 1.15, 9.82], [0.0, 2.31, 10.64], [4.0, 0.0, 11.44], [0.0, 2.31, 13.08], [4.0, 0.0, 13.89], [2.0, 1.16, 14.71], [4.0, 0.0, 16.34], [2.0, 1.16, 17.16], [0.0, 2.31, 17.98], [2.0, 1.16, 19.61], [0.03, 2.29, 20.39], [3.96, -0.01, 21.26], [0.12, 2.25, 22.8], [3.96, 0.04, 23.8], [2.2, 1.34, 24.39], [2.0, 3.47, 6.7], [0.0, 4.62, 7.36], [2.0, 5.78, 8.2], [0.0, 4.62, 9.82], [2.0, 5.78, 10.64], [2.0, 3.47, 11.44], [2.0, 5.78, 13.08], [2.0, 3.47, 13.89], [0.0, 4.62, 14.71], [2.0, 3.47, 16.34], [0.0, 4.62, 17.16], [2.0, 5.78, 17.98], [0.0, 4.62, 19.61], [1.99, 5.79, 20.43], [2.05, 3.47, 21.16], [1.99, 5.72, 22.92], [2.17, 3.44, 23.52], [0.18, 4.32, 24.29], [0.0, 6.93, 6.7], [2.0, 8.09, 7.36], [0.0, 9.24, 8.2], [2.0, 8.09, 9.82], [0.0, 9.24, 10.64], [0.0, 6.93, 11.44], [0.0, 9.24, 13.08], [0.0, 6.93, 13.89], [2.0, 8.09, 14.71], [0.0, 6.93, 16.34], [2.0, 8.09, 17.16], [0.0, 9.24, 17.98], [2.0, 8.09, 19.61], [-0.02, 9.24, 20.48], [-0.02, 6.92, 21.28], [-0.09, 9.3, 22.99], [-0.12, 6.87, 23.75], [1.78, 8.07, 24.18], [-1.32, 9.81, 36.62], [0.68, 9.8, 35.26], [-1.32, 9.81, 33.71], [0.68, 9.81, 32.2], [-1.31, 9.82, 30.67], [0.7, 9.84, 29.15], [-1.27, 9.81, 27.64], [0.77, 9.74, 26.09], [0.68, 3.57, 36.62], [2.68, 3.57, 35.26], [0.68, 3.57, 33.71], [2.68, 3.57, 32.2], [0.66, 3.57, 30.67], [2.64, 3.55, 29.1], [0.56, 3.59, 27.47], [2.5, 3.53, 26.01], [2.68, 1.49, 36.62], [0.68, 1.49, 35.26], [2.68, 1.49, 33.71], [0.68, 1.49, 32.2], [2.66, 1.5, 30.67], [0.63, 1.52, 29.09], [2.56, 1.5, 27.55], [0.48, 1.38, 26.09], [0.68, 7.73, 36.62], [-1.32, 7.73, 35.26], [0.68, 7.73, 33.71], [-1.32, 7.73, 32.2], [0.72, 7.72, 30.68], [-1.24, 7.72, 29.15], [0.85, 7.77, 27.72], [-1.03, 7.71, 26.21], [2.68, 5.65, 36.62], [0.68, 5.65, 35.26], [2.68, 5.65, 33.71], [0.68, 5.65, 32.2], [2.68, 5.63, 30.67], [0.69, 5.63, 29.12], [2.67, 5.58, 27.59], [0.68, 5.88, 26.1]], "largest_force_eV_per_A": 0.048}, "run_times": ["structure search with the learned potential PET-MAD and D3 (94 atoms): 128 s on 16 vCPUs (Intel Xeon).", "r²SCAN+rVV10 potentials and edges of a bulk crystal in our DFT code (3 atoms): 6 s on 16 vCPUs (AMD EPYC).", "HSE06 band edges of a bulk crystal in our DFT code (3 atoms): 5 s on 16 vCPUs (AMD EPYC).", "r²SCAN+rVV10 relaxation of a slab in our DFT code, 5 runs (40 to 94 atoms): 21 to 251 s each on 16 vCPUs (AMD EPYC, Intel Xeon).", "r²SCAN+rVV10 single point of a slab in our DFT code, 5 runs (40 to 94 atoms): 58 to 146 s each on 16 vCPUs (AMD EPYC, Intel Xeon)."]}